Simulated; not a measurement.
{"formula": "Ca2HfH8", "space_group": "Imm2", "property": "band gap", "method": {"name": "HSE06, without phonons or spin–orbit coupling, but for the values that name the coupling", "program": "dft", "known_error": "In our tests on 150 semiconductors to which it gave 1 to 4 eV, HSE06 missed the measured gap by 0.3 eV on average, and was up to about 1 eV too narrow in ionic ones."}, "notes": ["HSE06's band edges were sought on its k-mesh, at points where the ground state's bands lie at or near their edges, and where its own levels pointed to a narrower gap. So a place that symmetry doesn't fix is usually taken from those bands, and is only rough.", "The change that spin–orbit coupling makes to the gap is from HSE06 made self-consistent with it.", "Coordinates of k are in the reciprocal axes of the conventional cell."], "structure": {"cell": {"a": 5.209, "b": 10.381, "c": 3.839}, "sites": [["Ca", "4d", 0, 0.3253, 0], ["Hf", "2a", 0, 0, 0.1294], ["H", "4c", 0.2518, 0, 0.4851], ["H", "4d", 0, 0.1567, 0.4264], ["H", "8e", 0.244, 0.3663, 0.4963]], "relaxed_in": "r²SCAN", "starting_structure": "a guess, made by putting other elements into another crystal's structure, and relaxing or resizing it with learned potentials"}, "values": {"band_gap_eV": 3.33, "gap_type": "indirect", "valence_top_at": "near k = (0.33, 1, 0)", "conduction_bottom_at": "near k = (0, 0, 0.53)", "least_direct_gap_eV": 3.51, "least_direct_gap_at": "zone-boundary point k = (0, 1, 0)", "band_gap_with_spin_orbit_eV": 3.32, "least_direct_gap_with_spin_orbit_eV": 3.5}, "ground_state": {"method": "r²SCAN", "program": "dft", "energy_above_hull_meV_per_atom": 0, "band_gap_eV": 2.8, "band_gap_with_spin_orbit_eV": 2.77, "magnetic_order": "none"}, "run_times": {"this_property": ["HSE06 single point with band energies, 2 runs (11 atoms): 6 s (48 k-points, bands at 3 k-points) and 26 s (135 k-points, bands at 8 k-points) on 16 vCPUs (Intel Xeon).", "HSE06+SOC single point with band energies (11 atoms, 48 k-points, bands at 3 k-points): 48 s on 16 vCPUs (Intel Xeon).", "Together these used 21 vCPU-minutes."]}}